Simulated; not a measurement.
{"formula": "Pa8TiS17", "space_group": "C2/m", "property": "plasma frequency and Fermi velocity", "method": {"name": "r²SCAN", "program": "The DFT code and BoltzTraP2 26.3.1", "known_error": "In our tests on 28 metals, its plasma frequencies missed the measured ones by 13% in the median and were mostly too high, most of all in the magnets Fe and FeSn, at 1.7 and 2.6 times the measured."}, "notes": ["BoltzTraP2 interpolated the bands from 299 irreducible k-points. The sums over the Fermi surface are at 300 K, without spin–orbit coupling. The plasma frequency is Drude's, unscreened. All electrons are taken to have one mean free path λ, which isn't calculated. Correlations that make electrons heavier are left out.", "In reality an actinide's 5f bands are much changed by spin–orbit coupling and by correlation, which are left out, so these figures are only a rough guide wherever those bands reach the Fermi level.", "These are the figures of the magnetic order that is given, and can change much with that order.", "The remaining notes are on the crystal's structure and ground state.", "Few compounds of Pa have been made, so a missing competing phase is likelier than usual.", "A partly filled 5f shell has several states in r²SCAN, and a calculation can end in one that is up to 0.1 eV per atom above the lowest, with another gap and another ranking of the magnetic orders.", "r²SCAN puts the filled 5f levels of protactinium too high and the empty ones too low, which can close a gap, and then makes its magnetic order unreliable.", "Without a U, r²SCAN can turn an insulating sulfide or selenide with moments into a metal, as r²SCAN did GaV₄S₈ in our tests, though most such metals had no gap in HSE06 either.", "r²SCAN can give a metal moments that are too large, or that the real one lacks, and can choose the wrong order."], "caution": "Some of these results are doubtful; see the notes after them.", "values": {"plasma_frequency_eV": 0.33, "rms_fermi_velocity_1e5_m_per_s": 0.67, "resistivity_times_mean_free_path_1e-16_ohm_m2": 332, "lowest_plasma_frequency_eV": 0.2, "highest_plasma_frequency_eV": 0.42, "resistivity_times_mean_free_path_along_best_axis_1e-16_ohm_m2": 211, "resistivity_times_mean_free_path_along_worst_axis_1e-16_ohm_m2": 772, "spin_polarisation_of_current_percent": 100}, "structure": {"cell": {"a": 13.366, "b": 8.499, "c": 10.469, "beta": 100.99}, "sites": [["Pa", "4i", 0.2031, 0, 0.459], ["Pa", "4i", 0.316, 0, 0.9827], ["Pa", "8j", 0.0588, 0.2419, 0.702], ["Ti", "2a", 0, 0, 0], ["S", "2c", 0, 0, 0.5], ["S", "4i", 0.0605, 0, 0.2301], ["S", "4i", 0.212, 0, 0.7244], ["S", "4i", 0.3028, 0, 0.2472], ["S", "4i", 0.4817, 0, 0.8329], ["S", "8j", 0.1277, 0.3045, 0.466], ["S", "8j", 0.1325, 0.1918, 0.9712]], "relaxed_in": "r²SCAN", "starting_structure": "a guess, made by putting other elements into another crystal's structure, and relaxing or resizing it with learned potentials"}, "ground_state": {"method": "r²SCAN", "program": "dft", "energy_above_hull_meV_per_atom": 0, "magnetic_order": "ferromagnetic"}, "notes_on_the_results": {"notes": ["The plasma frequency is 0.42 eV along b, 0.34 at 3° from c and 0.20 at 3° from the normal to the bc plane, with a root mean square of 0.33.", "The resistivity times λ is 211 × 10⁻¹⁶ Ω m² along b, 335 along c and 772 normal to the bc plane, with a harmonic mean of 332.", "The mean plasma frequency is 0.33 eV for the majority spin and 0.00 eV for the minority spin, which add in squares. In these sums the two spins have 0.21 and 0.00 states per eV and atom. With one relaxation time, the current's spin polarisation is 100%, in favour of the majority spin.", "A plasma frequency under 0.2 eV may be mostly the k-mesh's noise.", "The remaining notes are on the crystal's structure and ground state.", "The ground state's moments on protactinium are the spins alone, without the orbital moments that spin–orbit coupling brings. The real moments on protactinium, and their order, may be quite different, or they may vanish.", "Spin–orbit coupling takes the ground state's density of states at the Fermi level from 0.33 to 0.65 per eV per atom. So large a change may come from a sharp peak, and is then unreliable."]}, "run_times": {"this_property": ["r²SCAN single point with band energies, 5 runs (26 atoms, 180 k-points, spin-polarised): from 3.7 min (bands at 115 k-points) to 8.7 min (bands at 43 k-points) on 16 vCPUs, summing to 31 min.", "BoltzTraP2, band interpolation and Boltzmann transport, 3 runs (26 atoms, 23 bands): from 3 s (43 irreducible k-points) to 5 s (299 irreducible k-points) on 4 vCPUs (Intel Xeon), summing to 11 s.", "Together these used 8.2 vCPU-hours."]}}